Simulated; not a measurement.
{"formula": "Zr2AtCl5", "space_group": "Amm2", "property": "effective masses", "method": {"name": "r²SCAN+rVV10 without spin–orbit coupling or phonons, as the bare bands' conductivity masses, averaged over each edge's carriers at 300 K", "program": "The DFT code and BoltzTraP2 26.3.1"}, "notes": ["A carrier's mass is the harmonic mean over directions.", "The distance to the next band is the least at one k-point, among the states within 0.1 eV of the edge.", "Values are capped at 50 mₑ. A heavier mass is only rough, and the interpolation's noise can make it far too light.", "Coordinates of k are in the reciprocal axes of the conventional cell.", "The remaining notes are on the crystal's structure and ground state.", "Nearly all the compounds of At from which the hull is built are copies of like elements' compounds, so a missing competing phase is likelier than usual.", "Spin–orbit coupling, left out unless a result names it, is strong in At. In our r²SCAN tests it raised four astatides' formation energies by 0.2 eV per At atom, lowered KAtF₄'s by as much, and narrowed the astatides' gaps by up to 0.9 eV."], "caution": "Some of these results are doubtful; see the notes after them.", "structure": {"cell": {"a": 6.124, "b": 11.11, "c": 7.008}, "sites": [["Zr", "4c", 0.2613, 0, 0], ["At", "2a", 0, 0, 0.3601], ["Cl", "2b", 0.5, 0, 0.7016], ["Cl", "4d", 0, 0.1543, 0.8505], ["Cl", "4e", 0.5, 0.167, 0.1298]], "relaxed_in": "r²SCAN+rVV10", "starting_structure": "a guess, made by putting other elements into another crystal's structure, with its cell estimated from like compounds, by learned potentials and a fit to DFT's volumes"}, "values": {"electron_mass_mₑ": 2.1, "electron_masses_by_direction_mₑ": {"along c": 1.4, "along b": 2.2, "along a": 4.0}, "electron_density_of_states_mass_mₑ": 3.3, "effective_density_of_conduction_states_at_300_K_per_cm3": 1.5e+20, "conduction_bottom_at": "zone-boundary point k = (0, 0.5, 0.5)", "distance_to_the_next_conduction_band_eV": 0.13, "hole_mass_mₑ": 0.22, "hole_masses_by_direction_mₑ": {"along a": 0.073, "along c": 5.5, "along b": "over 50"}, "hole_density_of_states_mass_mₑ": 2.3, "effective_density_of_valence_states_at_300_K_per_cm3": 8.5e+19, "valence_top_at": "zone-boundary point k = (0.5, 0.5, 0.5)", "distance_to_the_next_valence_band_eV": 2.56}, "ground_state": {"method": "r²SCAN+rVV10", "program": "dft", "energy_above_hull_meV_per_atom": 18, "magnetic_order": "none"}, "notes_on_the_results": {"notes": ["Holes, whose edge lies at the zone-boundary point k = (0.5, 0.5, 0.5): 0.073 mₑ along a, 5.50 along c and 91 along b, with a harmonic mean of 0.22. Their density-of-states mass, with all bands and valleys, is 2.26 mₑ. At the edge's own wavevector, the next band lies 2.73 eV lower. Among the states within 0.1 eV of the edge, that vertical distance falls to about 2.56 eV.", "HSE06 puts the conduction bottom at zone-boundary point k = (0.5, 0, 0), so the electrons' masses may differ from these.", "The gap of these bands, 0.30 eV, is well under HSE06's with spin–orbit coupling, 0.82, so a light band's mass is probably too light.", "The remaining notes are on the crystal's structure and ground state.", "In r²SCAN+rVV10, a gap as narrow as this crystal's is often half the real one, or less."], "on_the_method": {"known_error": "These bands' gap is far from HSE06's, which our tests don't cover, and a light band's mass can then be off by a factor of two or more."}}, "run_times": {"this_property": ["r²SCAN+rVV10 single point with band energies (8 atoms, 90 k-points, bands at 48 k-points): 48 s on 4 vCPUs (Intel Xeon).", "r²SCAN+rVV10 single point with band energies, 5 runs (8 atoms, 90 k-points): from 21 s (bands at 320 k-points) to 41 s (bands at 252 k-points) on 16 vCPUs, summing to 3.0 min.", "BoltzTraP2, band interpolation and Boltzmann transport (8 atoms, 5 bands, 788 irreducible k-points): 34 s on 4 vCPUs (AMD EPYC).", "Together these used 53 vCPU-minutes."]}}